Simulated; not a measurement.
{"material": "Lu2Ni2Al", "structure_type": "space group Immm", "space_group": "Immm (71)", "method": "Plane-wave PAW DFT, on a perfect, fully ordered crystal. r²SCAN, PBEsol and RPBE each relaxed it at 0 K within its space group, and searched its primitive cell for a lower electronic or magnetic state. Each keeps its own lattice. The main method is r²SCAN, whose lattice and moments any further method takes, with no such search. Spin–orbit coupling is left out unless it's named. The values are thermal means at 295 K over the interpolated bands' Fermi surface, of both spins. ρλ is the resistivity times the mean free path if every state has the same path, and at equal specularity and reflection a lower one usually means that walls and grain boundaries cost less. Its mean is that of the mean conductivity. The ballistic conductance is per area of the named plane. Sheets are counted in the double-zone scheme where the space group sticks bands together. These values have no lab check of their own.", "conventional_cell_by_method": {"r²SCAN": {"a_A": 4.1081, "b_A": 5.2739, "c_A": 8.0683}, "PBEsol": {"a_A": 4.0804, "b_A": 5.2376, "c_A": 8.019}, "RPBE": {"a_A": 4.1549, "b_A": 5.3778, "c_A": 8.2783}}, "primitive_cell_in_r²SCAN": {"vectors_A": [[-2.054, 2.637, 4.0341], [2.054, -2.637, 4.0341], [2.054, 2.637, -4.0341]], "fractional_sites": [["Lu", 0.2979, 0.2979, 0.0], ["Lu", 0.7021, 0.7021, 0.0], ["Ni", 0.2674, 0.0, 0.2674], ["Ni", 0.7326, 0.0, 0.7326], ["Al", 0.0, 0.5, 0.5]]}, "by_method": {"r²SCAN": {"rho_lambda_1e-16_ohm_m2": {"along a": 9.12, "along b": 27.5, "along c": 13.2, "mean": 13.5}, "ballistic_conductance_1e15_S_m2": {"(001)": 0.524, "(100)": 0.676, "(010)": 0.356, "(110)": 0.597, "(101)": 0.687, "(011)": 0.417, "(111)": 0.601, "mean over all planes": 0.554}, "area_of_both_spins_per_A2": 22.6, "mean_speed_1e5_m_s": 5.23, "states_per_eV_and_atom": 0.516}, "PBEsol": {"rho_lambda_1e-16_ohm_m2": {"along a": 9.03, "along b": 24.2, "along c": 13.3, "mean": 13.2}, "ballistic_conductance_1e15_S_m2": {"(001)": 0.53, "(100)": 0.687, "(010)": 0.386, "(110)": 0.612, "(101)": 0.696, "(011)": 0.439, "(111)": 0.617, "mean over all planes": 0.569}, "area_of_both_spins_per_A2": 23.2, "mean_speed_1e5_m_s": 4.79, "states_per_eV_and_atom": 0.572}, "RPBE": {"rho_lambda_1e-16_ohm_m2": {"along a": 9.18, "along b": 26.0, "along c": 13.1, "mean": 13.4}, "ballistic_conductance_1e15_S_m2": {"(001)": 0.528, "(100)": 0.676, "(010)": 0.375, "(110)": 0.601, "(101)": 0.688, "(011)": 0.426, "(111)": 0.603, "mean over all planes": 0.559}, "area_of_both_spins_per_A2": 22.8, "mean_speed_1e5_m_s": 4.8, "states_per_eV_and_atom": 0.603}, "r²SCAN with spin–orbit coupling": {"rho_lambda_1e-16_ohm_m2": {"along a": 9.26, "along b": 28.6, "along c": 13.4, "mean": 13.8}, "ballistic_conductance_1e15_S_m2": {"(001)": 0.513, "(100)": 0.663, "(010)": 0.345, "(110)": 0.585, "(101)": 0.675, "(011)": 0.406, "(111)": 0.589, "mean over all planes": 0.543}, "area_of_both_spins_per_A2": 22.1, "mean_speed_1e5_m_s": 5.16, "states_per_eV_and_atom": 0.514}, "LAK": {"rho_lambda_1e-16_ohm_m2": {"along a": 9.12, "along b": 29.5, "along c": 13.0, "mean": 13.6}, "ballistic_conductance_1e15_S_m2": {"(001)": 0.526, "(100)": 0.671, "(010)": 0.343, "(110)": 0.592, "(101)": 0.686, "(011)": 0.406, "(111)": 0.596, "mean over all planes": 0.551}, "area_of_both_spins_per_A2": 22.4, "mean_speed_1e5_m_s": 5.43, "states_per_eV_and_atom": 0.494}, "TASK": {"rho_lambda_1e-16_ohm_m2": {"along a": 9.35, "along b": 29.3, "along c": 13.1, "mean": 13.8}, "ballistic_conductance_1e15_S_m2": {"(001)": 0.519, "(100)": 0.658, "(010)": 0.341, "(110)": 0.581, "(101)": 0.673, "(011)": 0.407, "(111)": 0.586, "mean over all planes": 0.543}, "area_of_both_spins_per_A2": 22.2, "mean_speed_1e5_m_s": 5.69, "states_per_eV_and_atom": 0.467}, "HSE06": {"rho_lambda_1e-16_ohm_m2": {"along a": 9.24, "along b": 30.8, "along c": 13.4, "mean": 13.9}, "ballistic_conductance_1e15_S_m2": {"(001)": 0.509, "(100)": 0.657, "(010)": 0.328, "(110)": 0.579, "(101)": 0.674, "(011)": 0.392, "(111)": 0.585, "mean over all planes": 0.538}, "area_of_both_spins_per_A2": 21.9, "mean_speed_1e5_m_s": 6.64, "states_per_eV_and_atom": 0.391}}, "mean_rho_lambda": {"range_across_methods_as_percent_of_their_mean": 5.5, "over_copper's_in_the_same_functional": {"r²SCAN": 2.06, "PBEsol": 2.02, "RPBE": 1.94, "r²SCAN with spin–orbit coupling": 2.1, "LAK": 2.07, "TASK": 2.1, "HSE06": 2.12}}, "sheets_in_r²SCAN_at_0_K_with_at_least_1_percent_of_the_area": [{"copies": 1, "form": "open", "percent_of_the_area": 56.0, "mean_speed_1e5_m_s": 5.48}, {"copies": 1, "form": "closed, around holes", "percent_of_the_area": 24.0, "mean_speed_1e5_m_s": 5.85}, {"copies": 2, "form": "closed, around holes", "percent_of_the_area": 12.0, "mean_speed_1e5_m_s": 3.57}, {"copies": 2, "form": "closed, around electrons", "percent_of_the_area": 6.0, "mean_speed_1e5_m_s": 4.7}, {"copies": 8, "form": "closed, around electrons", "percent_of_the_area": 2.3, "mean_speed_1e5_m_s": 2.88}], "percent_of_the_projected_states_within_0.1_eV_of_the_Fermi_level_in_r²SCAN": {"Lu s": 3, "Lu p": 2, "Lu d": 37, "Ni s": 2, "Ni p": 3, "Ni d": 31, "Al s": 1, "Al p": 22}, "run_times": ["r²SCAN relaxation of the crystal, with a search for lower electronic states, in the DFT code (5 atoms): 617 s on 32 vCPUs (AMD EPYC).", "PBEsol relaxation of the crystal, with a search for lower electronic states, in the DFT code (5 atoms): 720 s on 32 vCPUs (Intel Xeon).", "RPBE relaxation of the crystal, with a search for lower electronic states, in the DFT code (5 atoms): 487 s on 32 vCPUs (Intel Xeon).", "r²SCAN Fermi surface, in the DFT code (5 atoms): 73 s on 16 vCPUs (Intel Xeon Platinum 8488C).", "PBEsol Fermi surface, in the DFT code (5 atoms): 25 s on 16 vCPUs (Intel Xeon 6975P-C).", "RPBE Fermi surface, in the DFT code (5 atoms): 29 s on 16 vCPUs (Intel Xeon 6975P-C).", "r²SCAN with spin–orbit coupling Fermi surface, in the DFT code (5 atoms): 167 s on 16 vCPUs (AMD EPYC 9755).", "LAK Fermi surface, in the DFT code (5 atoms): 51 s on 16 vCPUs (Intel Xeon 6975P-C).", "TASK Fermi surface, in the DFT code (5 atoms): 50 s on 16 vCPUs (Intel Xeon 6975P-C).", "HSE06 Fermi surface, in the DFT code (5 atoms): 175 s on 16 vCPUs (Intel Xeon Platinum 8488C)."]}